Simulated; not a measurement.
{"property": "cleavage with guests", "host": "TiN", "host_structure": "rock-salt", "plane": "(1 0 0)", "guest": "Cl on N sites", "coverage": "2.79 per nm², which is 1 in 4 of the plane's own cells", "series": ["The cleavage of rock-salt TiN on (1 0 0), with guests on N sites, 1 in 4 cells", "The cleavage of rock-salt TiN on (1 0 0), with Cl on N sites"], "definition": "The guests lie in an ordered sheet at the cut. The work of separation is the energy to part the crystal at a cut, per unit area, and so is the sum of the two new faces' energies. The rigid one moves the two sides apart with no atom relaxed, and the traction is its slope with the opening. The relaxed work's change for each guest is the guest's energy on the new face less that in the crystal, which is the segregation energy in Rice and Wang's theory of embrittlement. A negative one weakens the crystal. The number of guests is fixed, as in a fast fracture, and every cell is neutral. The relaxed work takes them from their lowest form in the crystal to their lowest on a face, and the rigid one parts the crystal as it has relaxed around them. The rigid values are those of one cut. The cut one layer further along, or one that leaves the guests on the other half, can be weaker. Other defects of the same atoms in the crystal, such as an interstitial guest beside a vacancy, weren't searched, and may be lower. The z axis is the plane's normal, so a slab's upper face is (1 0 0).", "method": "r²SCAN in VASP 6.6.1 (a patched build), on 48 sites that are 12.7 Å thick, in a cell of 5.98 × 5.98 Å, with about 12.5 Å of vacuum once they're apart. The learned potential PET-MAD ranked the plane's cuts, of which r²SCAN's lowest was taken, and searched the clean faces for a reconstruction in this cell. It then relaxed the guest from the faces' outermost N sites, and from each sort of N site in the crystal, in 22 relaxations. r²SCAN relaxed the lowest forms, and every value and structure here is DFT's. In the crystal the plane's lattice and the cell's lean were held, and its height relaxed on the coarser mesh, so the traction at no opening isn't quite zero. The guest was given no moment of its own in its relaxations. In the guest's relaxations, the host's own atoms were given moments only on a face whose clean form has some. Proposed forms in which a layer peels off were left out, since in a metastable crystal they begin another phase. So were clean faces on which the search's heat or hard shakes had put an atom on another element's site, or sunk one metal below another, which takes diffusion. The slab's middle, with 16 of its atoms, was held as in the crystal. The rest was relaxed on 16 k-points, and the energy is on 49 k-points, with Methfessel–Paxton smearing of 0.2 eV and, where its faces differ, a dipole correction. A relaxation had that only if the slab has a gap and its two vacuum levels differ by over 1 eV. The closed cell has the same points in the plane, and its cut was opened by lengthening its third vector, with fewer points along that as it opens, which can move the curve's tail by up to 3% of the work. All values are from plane waves to 600 eV and the PAW datasets Ti_sv_GW, N_GW_new and Cl_h. Stresses were corrected for the basis's Pulay stress. Moments, parallel on each face, were tried on any d elements among the atoms that lose bonds, and then also on any C or N that loses about three or more. A magnetic state is given if it's over 4 meV lower, so where moments are just setting in, a traction can be too high by a few per cent of the peak. PBEsol, RPBE and r²SCAN+rVV10 repeated the key energies, and the traction at r²SCAN's peak, as single points on its structures, strained to their own lattices, but for r²SCAN+rVV10, which is on r²SCAN's. The other functionals had the starting moments of r²SCAN's magnetic states, and tried no others. Bader's charges are from critic2. Neighbours are listed out to 2.58 Å, or to 1.22 times the nearest one's distance if that is more, and gaps are those on the k-mesh. There is no spin–orbit coupling, zero-point motion or temperature.", "known_errors": "Values of this sort haven't been checked against measurements. In a few tests, a finer k-mesh, a thicker slab or single points in a second code, our DFT code, moved a guest's change in the relaxed work by about 0.01 eV, or under 1% of its cell's work. A harder search of 9 random cases moved none by over 0.01 eV. Those forms are included, but a face, or a guest on a site, may have a lower one too. The changes in the rigid work and the traction depend far more on the guest's form, and on how it lies to the cut: with N in AlN, two equally low forms give the first as 0.0 and −1.0 eV. ", "change_in_the_relaxed_work_eV_per_guest": {"r2SCAN": -4.5, "PBEsol": -4.3, "RPBE": -4.36, "r2SCAN+rVV10": -4.47}, "agreement_on_that_change": "The methods agree on the sign. They span 0.2 eV, or 5% of their mean size.", "change_in_the_relaxed_work_percent": {"r2SCAN": -68.0, "PBEsol": -65.4, "RPBE": -93.6, "r2SCAN+rVV10": -55.9}, "change_in_the_rigid_work_eV_per_guest": {"r2SCAN": -1.47, "PBEsol": -1.4, "RPBE": -1.37, "r2SCAN+rVV10": -1.49}, "change_in_the_peak_traction_percent": {"r2SCAN": -18.4, "PBEsol": -17.4, "RPBE": -21.2, "r2SCAN+rVV10": -17.2}, "agreement_on_the_traction's_change": "The methods agree on the sign. They span 4 percentage points, or 22% of their mean size.", "relaxed_work_of_separation_J_per_m2": {"with_guests": {"r2SCAN": 0.945, "PBEsol": 1.031, "RPBE": 0.131, "r2SCAN+rVV10": 1.577}, "clean": {"r2SCAN": 2.96, "PBEsol": 2.98, "RPBE": 2.04, "r2SCAN+rVV10": 3.58}}, "peak_traction_GPa": {"with_guests": {"r2SCAN": 26.1, "PBEsol": 27.7, "RPBE": 21.2, "r2SCAN+rVV10": 28.1}, "clean": {"r2SCAN": 32.0, "PBEsol": 33.5, "RPBE": 26.9, "r2SCAN+rVV10": 34.0}}, "cut": {"bonds_broken_in_the_cell": "8 Ti–N of 2.12 Å", "outermost_atoms": "4 Ti + 4 N on both faces", "gap_between_its_atomic_planes_ang": 2.12}, "perfect_crystal_r2SCAN": {"space_group": "Fm-3m (225)", "conventional_cell_to_which_the_indices_refer": {"a_ang": 4.231}, "atoms": [{"element": "Ti", "neighbours_ang": "6 N at 2.116", "bader_charge_e": 1.83}, {"element": "N", "neighbours_ang": "6 Ti at 2.116", "bader_charge_e": -1.83}]}, "guest_in_the_crystal_r2SCAN": {"distance_from_the_cut's_middle_ang": 1.08, "neighbours_ang": "4 Ti at 2.322, 2 Ti at 2.422", "bader_charge_e": -0.88, "expansion_along_the_normal_on_the_coarser_mesh_ang": 0.18, "that_on_the_finer_mesh_estimated_from_its_remaining_stress_ang": 0.15, "starts_on_the_coarser_mesh": [{"start": "one of the search's", "ended": "as the one given"}], "structure": {"cell_ang": [[5.984, 0.0, 0.0], [0.0, 5.984, 0.0], [0.0, 0.0, 12.872]], "atoms_ang": ["Ti 2.992 2.992 1.093", "N -1.486 1.506 1.083", "Ti 4.482 4.494 3.237", "N 0.000 2.992 3.311", "Ti 5.984 5.984 5.363", "N 1.504 4.496 5.363", "Ti 7.486 7.474 7.489", "N 2.992 5.984 7.494", "Ti 8.976 8.976 9.633", "N 4.498 7.490 9.643", "Ti 10.327 10.618 11.799", "Ti 2.992 5.984 1.101", "N -1.486 4.478 1.083", "Ti 4.482 7.474 3.237", "N 0.000 5.984 3.235", "Ti 5.984 8.976 5.363", "N 1.504 7.473 5.363", "Ti 7.486 10.478 7.489", "N 2.992 8.976 7.491", "Ti 8.976 11.968 9.626", "N 4.498 10.462 9.643", "Ti 10.327 13.319 11.799", "N 5.984 11.968 11.799", "Ti 5.984 2.992 1.349", "N 1.486 1.506 1.083", "Ti 7.486 4.494 3.237", "N 2.992 2.992 3.235", "Ti 8.976 5.984 5.363", "N 4.480 4.496 5.363", "Ti 10.466 7.474 7.489", "N 5.984 5.984 7.491", "Ti 11.968 8.976 9.377", "N 7.470 7.490 9.643", "Ti 13.610 10.618 11.799", "N 8.976 8.976 11.799", "Ti 5.984 5.984 1.093", "N 1.486 4.478 1.083", "Ti 7.486 7.474 3.237", "N 2.992 5.984 3.233", "Ti 8.976 8.976 5.363", "N 4.480 7.473 5.363", "Ti 10.466 10.478 7.489", "N 5.984 8.976 7.415", "Ti 11.968 11.968 9.633", "N 7.470 10.462 9.643", "Ti 13.610 13.319 11.799", "N 8.976 11.968 11.799", "Cl 5.984 8.976 11.799"]}}, "guest_on_a_face_r2SCAN": {"face": "upper", "height_over_the_host's_outermost_atom_ang": 1.48, "neighbours_ang": "4 Ti at 2.730", "bader_charge_e": -0.79, "work_function_eV": {"upper_face": 3.37, "lower_face": 2.75}, "starts_on_the_coarser_mesh": [{"start": "one of the search's", "ended": "as the one given"}], "structure": {"cell_ang": [[5.984, 0.0, 0.0], [0.0, 5.984, 0.0], [0.0, 0.0, 23.1]], "atoms_ang": ["Ti 2.993 2.992 6.376", "N -1.495 1.496 6.206", "Ti 4.488 4.488 8.384", "N 0.000 2.992 8.362", "Ti 5.985 5.984 10.481", "N 1.496 4.488 10.481", "Ti 7.481 7.480 12.597", "N 2.993 5.984 12.597", "Ti 8.977 8.976 14.710", "N 4.488 7.479 14.724", "Ti 10.426 10.518 16.726", "Ti 2.993 5.984 6.376", "N -1.495 4.488 6.206", "Ti 4.488 7.480 8.384", "N 0.000 5.984 8.362", "Ti 5.985 8.976 10.481", "N 1.496 7.480 10.481", "Ti 7.481 10.472 12.597", "N 2.993 8.976 12.597", "Ti 8.977 11.968 14.648", "N 4.488 10.473 14.724", "Ti 10.426 13.418 16.726", "N 5.985 11.968 16.887", "Ti 5.985 2.992 6.376", "N 1.496 1.496 6.206", "Ti 7.481 4.488 8.384", "N 2.993 2.992 8.362", "Ti 8.977 5.984 10.481", "N 4.489 4.488 10.481", "Ti 10.473 7.480 12.597", "N 5.985 5.984 12.597", "Ti 11.969 8.976 14.639", "N 7.481 7.479 14.724", "Ti 13.511 10.518 16.726", "N 8.977 8.976 16.887", "Ti 5.985 5.984 6.376", "N 1.496 4.488 6.206", "Ti 7.481 7.480 8.384", "N 2.993 5.984 8.360", "Ti 8.977 8.976 10.481", "N 4.489 7.480 10.481", "Ti 10.473 10.472 12.597", "N 5.985 8.976 12.597", "Ti 11.969 11.968 14.710", "N 7.481 10.473 14.724", "Ti 13.511 13.418 16.726", "N 8.977 11.968 16.839", "Cl 5.985 8.976 18.367"]}}, "clean_slab_r2SCAN": {"work_function_eV": 2.76, "largest_move_from_the_crystal's_sites_ang": 0.13}, "rigid_opening_with_guests_r2SCAN": {"columns": ["opening_ang", "energy_J_per_m2", "traction_GPa"], "rows": ["0 | 0.0 | 0.34", "0.25 | 0.39 | 24.2", "0.37 | 0.696 | 26.1", "0.45 | 0.904 | 25.7", "0.65 | 1.384 | 21.6", "0.9 | 1.837 | 15.1", "1.4 | 2.357 | 6.63", "2.2 | 2.685 | 2.39", "apart | 2.983 | –"]}, "rigid_opening_clean_r2SCAN": {"columns": ["opening_ang", "energy_J_per_m2", "traction_GPa"], "rows": ["0 | 0.0 | -0.44", "0.25 | 0.461 | 29.4", "0.38 | 0.867 | 32.0", "0.45 | 1.091 | 31.7", "0.65 | 1.693 | 27.5", "0.9 | 2.293 | 19.7", "1.4 | 2.967 | 8.1", "2.2 | 3.341 | 2.48", "apart | 3.642 | –"]}, "run_times": ["r²SCAN relaxation of the crystal, in VASP (2 atoms): 165 s on 16 vCPUs (AMD EPYC).", "a search of cuts and their faces on the learned potential PET-MAD (12 atoms): 107 s on 16 vCPUs (AMD EPYC).", "r²SCAN relaxation of a slab, in VASP (12 atoms): 545 s on 16 vCPUs (AMD EPYC).", "r²SCAN trial of moments, in VASP (12 atoms): 229 s on 16 vCPUs (AMD EPYC).", "r²SCAN relaxation of a slab, from a shake, in VASP (12 atoms): 554 s on 16 vCPUs (AMD EPYC).", "a search of faces in a wider cell on the learned potential PET-MAD (48 atoms): 321 s on 16 vCPUs (Intel Xeon).", "r²SCAN relaxation of a slab, in VASP, 2 runs (48 atoms): 872 to 2,229 s each on 32 vCPUs (AMD EPYC, Intel Xeon).", "r²SCAN trial of moments, in VASP (48 atoms): 2,913 s on 32 vCPUs (Intel Xeon).", "r²SCAN relaxation of a slab, from a shake, in VASP (48 atoms): 5,704 s on 32 vCPUs (AMD EPYC).", "a search of a guest's sites on the learned potential PET-MAD (48 atoms): 138 s on 16 vCPUs (AMD EPYC).", "r²SCAN single point of the closed cell, in VASP, 3 runs (48 atoms): 550 to 1,083 s each on 32 vCPUs (AMD EPYC, Intel Xeon).", "r²SCAN single point of a slab, in VASP, 4 runs (48 atoms): 1,246 to 8,025 s each on 32 vCPUs (AMD EPYC, Intel Xeon).", "r²SCAN single point of a partly opened cut, in VASP, 14 runs (48 atoms): 1,001 to 1,462 s each on 32 vCPUs (AMD EPYC, Intel Xeon).", "PBEsol relaxation of the crystal, in VASP (2 atoms): 27 s on 16 vCPUs (AMD EPYC).", "PBEsol single point of the closed cell, in VASP, 2 runs (48 atoms): 662 to 704 s each on 32 vCPUs (AMD EPYC).", "PBEsol single point of a slab, in VASP, 4 runs (48 atoms): 696 to 1,153 s each on 32 vCPUs (AMD EPYC, Intel Xeon).", "PBEsol single point of a partly opened cut, in VASP, 2 runs (48 atoms): 617 to 998 s each on 32 vCPUs (AMD EPYC, Intel Xeon).", "RPBE relaxation of the crystal, in VASP (2 atoms): 20 s on 16 vCPUs (AMD EPYC).", "RPBE single point of the closed cell, in VASP, 2 runs (48 atoms): 696 to 833 s each on 32 vCPUs (AMD EPYC).", "RPBE single point of a slab, in VASP, 4 runs (48 atoms): 799 to 980 s each on 32 vCPUs (AMD EPYC).", "RPBE single point of a partly opened cut, in VASP, 2 runs (48 atoms): 725 to 990 s each on 32 vCPUs (AMD EPYC).", "r²SCAN+rVV10 single point of the closed cell, in VASP, 2 runs (48 atoms): 923 to 1,059 s each on 32 vCPUs (AMD EPYC).", "r²SCAN+rVV10 single point of a slab, in VASP, 4 runs (48 atoms): 1,050 to 1,877 s each on 32 vCPUs (AMD EPYC, Intel Xeon).", "r²SCAN+rVV10 single point of a partly opened cut, in VASP, 2 runs (48 atoms): 1,295 to 1,867 s each on 32 vCPUs (AMD EPYC).", "r²SCAN relaxation of the crystal with its guest, in VASP (48 atoms): 3,341 s on 32 vCPUs (AMD EPYC)."]}